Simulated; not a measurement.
{"material": "Fm-3m NbN(100) on Pmn2₁ Cu₂CdSiS₄(010)", "family": "metals on semiconductors and insulators", "design": {"substrate": "Cu2CdSiS4", "film": "NbN", "fit": 1}, "method": "One abrupt interface between two stoichiometric slabs in vacuum, at 0 K, with the film strained to the substrate. Indices are on the axes of each space group's standard setting. Each crystal was relaxed beforehand in r²SCAN+rVV10 in VASP. The learned potential PET-MAD ranked its faces and endings, and with D3 chose the arrangement, and but for magnetic metals and some other magnets set the film's thinning and inner displacements and each slab's far face, which DFT holds as they are. r²SCAN+rVV10 in our DFT code (PAW, 480 eV, dipole correction) relaxed up to 6 Å on each side of the interface, and the same atoms of each slab alone, for up to three pairs of endings. The values are those of the pair with the highest work of separation less the cost of its two cuts, which is the potential's less what the bare slabs gain in DFT. Band edges are those of the unstrained bulk crystals in HSE06, plus any spin–orbit shift from r²SCAN in VASP, lined up by the atoms' potentials in each slab's middle, and followed to the interface along any field there.", "check_against_measurements": {"summary": "The barriers were compared with published measurements on 249 pairs, whatever face was measured and with a pair's two barriers related by its measured gap, and were 0.45 eV off for electrons and 0.53 for holes (root mean square), with the largest misses on wide gaps. Their differences between two substrates under one metal beat predicting none, though for electrons only narrowly without the gaps of over 5 eV, but those between two metals on one substrate didn't: they were 0.44 eV off against 0.38, though 70% of those measured at 0.2 eV or more had the right sign. The works were compared with those of 62 pairs, mostly from liquid drops on ceramics or glass and then raised by 28% (the median by which the solid metals' calculated surface energies exceed their liquids' measured surface tensions), and were 0.76 J/m² too high on average, most of all on nitrides, SiC and diamond, and their differences were worse than predicting none (1.04 against 0.54 J/m²). The dipole is unchecked. Where two metals' barriers were calculated to differ by 0.65 eV or more, the measured difference was typically a third of that, so a ranking of metals is the calculation's, and may not hold in real contacts. The 25 electron barriers that were calculated at 0.6 eV or less, with 1.5 eV or more for holes, were 0.5 eV too low on average. About a fifth of the library was added after this comparison: most of its magnets, ordered alloys and semimetals, every crystal of over 24 atoms, and those with Pr, Nd or a noble gas. Eleven electron barriers with those metals, seven of them Cr's, were then 0.77 eV off, or 0.43 without Cr on BN, which was 2.2 eV too low. Three more were stopped unfinished.", "properties": {"electron barrier": {"bar": "missed, with an error in a change of substrate of 0.63 eV, against a bar of 0.40 and 1.31 for predicting no change", "least_change_taken_as_resolved": "0.65 eV"}, "hole barrier": {"bar": "missed, with an error in a change of substrate of 0.80 eV, against a bar of 0.40 and 1.71 for predicting no change", "least_change_taken_as_resolved": "0.8 eV"}}, "failed": {"a barrier's change between two metals on one substrate": "an error of 0.44 eV, against a bar of 0.40 and 0.38 for predicting no change", "work of separation": "an error in a change of 1.04 J/m², against a bar of 0.45 and 0.54 for predicting no change"}}, "known_limit": "Against measurements of liquid metals on crystals with a gap, this method's works of separation did worse than predicting no change. They are those of ideal, clean faces, and can be many times the measured ones, above all on diamond, SiC and nitrides.", "warnings": ["Nothing tests how far the two crystals would react in time, or whether this interface could be grown. Other faces, endings or oxygen contents can give very different values."], "caution": "Some of these results are doubtful; see the notes after them.", "substrate": {"formula": "Cu2CdSiS4", "space_group": "Pmn2_1", "lattice_lengths_A": [7.579, 6.415, 6.223], "face": "(010)", "cells_in_the_ending": 1, "outer_planes_before_relaxing": "Cu₂S₂, SiS at 0.9 Å, CdS at 1.2 Å", "on_the_relaxed_bare_face": "each element's outermost atom lies at a depth of 0.0 Å for S, 0.7 Å for Cu, 1.0 Å for Si and 1.3 Å for Cd", "hse06_gap_eV": 2.36, "r2scan_rvv10_gap_without_spin_orbit_coupling_eV": 1.44, "spin_orbit_coupling_included": true, "bare_ionisation_energy_eV": 5.95, "bare_electron_affinity_eV": 3.59}, "film": {"formula": "NbN", "space_group": "Fm-3m", "lattice_lengths_A": [4.404, 4.404, 4.404], "face": "(100)", "cells_in_the_ending": 1, "outer_planes_before_relaxing": "NbN, NbN at 2.2 Å", "on_the_relaxed_bare_face": "each element's outermost atom lies at a depth of 0.0 Å for N and 0.3 Å for Nb", "note": "The lattice lengths are the unstrained crystal's, and the bare levels the strained film's.", "bare_work_function_eV": 3.19}, "fit": "10 cells of NbN(100) on 2 of Cu₂CdSiS₄(010), with [011] along [001], in 94.3 Å² and 248 atoms; the film is strained by −0.1% and −2.6% in the plane and +0.8% along its normal", "values": {"electron_barrier_eV": 0.4, "hole_barrier_eV": 1.96, "work_of_separation_J_per_m2": 0.74, "shortest_distance_across_A": 2.01, "interface_dipole_eV": -0.8}, "standard_errors": {}, "definitions": {"electron_barrier_eV": "The substrate's conduction edge less the Fermi level.", "hole_barrier_eV": "The Fermi level less the substrate's valence edge.", "work_of_separation_J_per_m2": "The energy to part the interface into two relaxed slabs, with the film still strained.", "shortest_distance_across_A": "The shortest distance between an atom of the substrate and one of the film.", "interface_dipole_eV": "How far joining raises the film's levels against the substrate's, from where a common vacuum level puts them."}, "search": ["the learned potential PET-MAD, with D3's dispersion, relaxed 32 placings, and has a work of separation of 0.85 J/m² for this one", "Cu₂CdSiS₄ ends, before relaxing and in one cell of its face, in Cu₂S₂, SiS at 0.9 Å, CdS at 1.2 Å", "NbN ends, before relaxing and in one cell of its face, in NbN, NbN at 2.2 Å"], "other_endings": [], "bonding": "shortest distance across 2.01 Å (N–Cu, the film's atom first); contacts within 1.17 times their covalent radii and 0.7 Å of both atoms' shortest: N–Cu 2.1 per nm² at 2.01–2.02 Å, Nb–S 4.2 per nm² at 2.66–2.71 Å, Nb–Cd 1.1 per nm² at 3.28 Å, Nb–Cu 2.1 per nm² at 3.32–3.34 Å", "structure": {"cell_A": [[6.223, 0.0, 0.0], [0.0, 15.158, 0.0], [0.0, 0.0, 50.4]], "symbols": "S S Cu Cu S Si Cd S S Cd Si S Cu Cu S S S S Cu Cu S Si Cd S S Cd Si S Cu Cu S S S S Cu Cu S Si Cd S S Cd Si S Cu Cu S S S S Cu Cu S Si Cd S S Cd Si S Cu Cu S S S S Cu Cu S Si Cd S S Cd Si S Cu Cu S S S S Cu Cu S Si Cd S S Cd Si S Cu Cu S S S S Cu Cu S Si Cd S S Cd Si S Cu Cu S S S S Cu Cu S Si Cd S S Cd Si S Cu Cu S S Nb N Nb N Nb N Nb N Nb N Nb N Nb N Nb N Nb N Nb N Nb N Nb N Nb N Nb N Nb N Nb N Nb N Nb N Nb N Nb N Nb N Nb N Nb N Nb N Nb N Nb N Nb N Nb N Nb N Nb N Nb N Nb N Nb N Nb N Nb N Nb N Nb N Nb N Nb N Nb N Nb N Nb N Nb N Nb N Nb N Nb N Nb N Nb N Nb N Nb N Nb N Nb N Nb N Nb N Nb N Nb N Nb N Nb N Nb N Nb N", "substrate_atoms": 128, "positions_from_the_learned_potential_A": [[0.82, 1.71, 6.55], [0.82, 5.88, 6.55], [2.9, 1.84, 7.29], [2.9, 5.73, 7.29], [4.14, 15.16, 7.3], [0.07, 0.0, 7.57], [0.12, 3.8, 7.8], [3.76, 3.79, 7.96], [0.58, 0.0, 9.67], [3.13, 0.0, 9.71], [3.16, 3.79, 10.01], [1.02, 3.79, 10.18], [0.01, 1.86, 10.86], [0.01, 5.73, 10.86], [3.96, 2.07, 10.99], [3.96, 5.52, 10.99], [0.84, 1.7, 13.01], [0.84, 5.88, 13.01], [3.11, 1.91, 13.12], [3.11, 5.67, 13.12], [4.13, 0.0, 13.85], [0.04, 0.0, 14.04], [0.02, 3.79, 14.23], [3.71, 3.79, 14.3], [0.59, 0.0, 16.11], [3.13, 0.0, 16.18], [3.15, 3.79, 16.37], [1.02, 3.79, 16.55], [6.22, 1.88, 17.28], [6.22, 5.7, 17.28], [3.95, 2.09, 17.39], [3.95, 5.49, 17.39], [0.84, 1.7, 19.43], [0.84, 5.88, 19.43], [3.11, 1.91, 19.54], [3.11, 5.67, 19.54], [4.13, 0.0, 20.27], [0.04, 0.0, 20.45], [0.02, 3.79, 20.64], [3.71, 3.79, 20.71], [0.59, 0.0, 22.52], [3.13, 0.0, 22.59], [3.15, 3.79, 22.78], [1.02, 3.79, 22.97], [6.22, 1.88, 23.7], [6.22, 5.7, 23.7], [3.95, 2.09, 23.81], [3.95, 5.49, 23.81], [0.82, 1.74, 25.85], [0.79, 5.87, 25.92], [3.06, 1.92, 25.9], [3.07, 5.73, 25.91], [4.15, 15.16, 26.44], [0.02, 15.15, 26.76], [6.15, 3.78, 27.1], [3.6, 3.78, 27.04], [0.57, 15.15, 28.87], [3.03, 15.16, 28.62], [3.13, 3.68, 29.1], [1.02, 3.87, 29.52], [6.14, 1.98, 29.63], [0.07, 5.81, 30.38], [3.96, 1.9, 29.97], [4.04, 5.29, 30.07], [0.82, 9.29, 6.55], [0.82, 13.46, 6.55], [2.9, 9.42, 7.29], [2.9, 13.31, 7.29], [4.14, 7.58, 7.3], [0.07, 7.58, 7.57], [0.12, 11.38, 7.8], [3.76, 11.37, 7.96], [0.58, 7.58, 9.67], [3.13, 7.58, 9.71], [3.16, 11.37, 10.01], [1.02, 11.37, 10.18], [0.01, 9.44, 10.86], [0.01, 13.31, 10.86], [3.96, 9.65, 10.99], [3.96, 13.09, 10.99], [0.84, 9.28, 13.01], [0.84, 13.46, 13.01], [3.11, 9.49, 13.12], [3.11, 13.25, 13.12], [4.13, 7.58, 13.85], [0.04, 7.58, 14.04], [0.02, 11.37, 14.23], [3.71, 11.37, 14.3], [0.59, 7.58, 16.11], [3.13, 7.58, 16.18], [3.15, 11.37, 16.37], [1.02, 11.37, 16.55], [6.22, 9.46, 17.28], [6.22, 13.28, 17.28], [3.95, 9.67, 17.39], [3.95, 13.07, 17.39], [0.84, 9.28, 19.43], [0.84, 13.46, 19.43], [3.11, 9.49, 19.54], [3.11, 13.25, 19.54], [4.13, 7.58, 20.27], [0.04, 7.58, 20.45], [0.02, 11.37, 20.64], [3.71, 11.37, 20.71], [0.59, 7.58, 22.52], [3.13, 7.58, 22.59], [3.15, 11.37, 22.78], [1.02, 11.37, 22.97], [6.22, 9.46, 23.7], [6.22, 13.28, 23.7], [3.95, 9.67, 23.81], [3.95, 13.07, 23.81], [0.79, 9.27, 25.92], [0.82, 13.42, 25.84], [3.08, 9.41, 25.91], [3.06, 13.24, 25.9], [4.09, 7.58, 26.83], [0.01, 7.57, 26.94], [6.16, 11.37, 27.09], [3.61, 11.37, 27.03], [0.64, 7.57, 29.07], [3.18, 7.58, 29.18], [3.13, 11.48, 29.09], [1.02, 11.28, 29.51], [0.08, 9.35, 30.38], [6.14, 13.17, 29.62], [4.05, 9.87, 30.07], [3.96, 13.25, 29.96], [5.79, 9.04, 43.57], [4.24, 10.55, 43.85], [4.23, 10.55, 41.64], [5.79, 9.04, 41.43], [5.78, 9.04, 39.26], [4.23, 10.55, 39.26], [4.23, 10.66, 37.15], [5.63, 9.03, 36.93], [5.67, 9.03, 34.68], [4.23, 10.63, 34.92], [4.12, 10.53, 32.66], [5.73, 9.07, 32.39], [5.79, 6.0, 43.57], [4.24, 7.52, 43.85], [4.23, 7.52, 41.64], [5.79, 6.01, 41.43], [5.78, 6.01, 39.26], [4.23, 7.52, 39.26], [4.05, 7.51, 37.16], [5.76, 6.14, 36.94], [5.74, 6.13, 34.68], [4.05, 7.53, 34.91], [4.16, 7.58, 32.77], [5.72, 6.08, 32.4], [5.79, 2.97, 43.57], [4.24, 4.49, 43.85], [4.23, 4.49, 41.64], [5.79, 2.97, 41.43], [5.78, 2.98, 39.26], [4.23, 4.49, 39.26], [4.18, 4.64, 37.15], [5.57, 2.98, 36.96], [5.6, 2.98, 34.66], [4.2, 4.6, 34.92], [4.1, 4.62, 32.67], [5.69, 3.05, 32.48], [5.79, 15.1, 43.57], [4.24, 1.46, 43.85], [4.23, 1.46, 41.64], [5.79, 15.1, 41.43], [5.78, 15.1, 39.26], [4.23, 1.46, 39.26], [4.07, 1.43, 37.15], [5.73, 15.16, 36.94], [5.7, 15.14, 34.62], [4.1, 1.45, 34.88], [4.09, 1.55, 32.62], [5.66, 0.0, 32.39], [5.79, 12.07, 43.57], [4.24, 13.58, 43.85], [4.23, 13.59, 41.64], [5.79, 12.07, 41.43], [5.78, 12.07, 39.26], [4.23, 13.59, 39.26], [4.06, 13.7, 37.16], [5.68, 12.22, 36.95], [5.65, 12.19, 34.65], [4.09, 13.68, 34.88], [4.1, 13.6, 32.62], [5.69, 12.1, 32.47], [2.68, 9.04, 43.57], [1.12, 10.55, 43.85], [1.12, 10.55, 41.64], [2.67, 9.04, 41.43], [2.67, 9.04, 39.26], [1.12, 10.55, 39.26], [0.93, 10.6, 37.16], [2.63, 9.19, 36.98], [2.64, 9.19, 34.71], [0.96, 10.62, 34.89], [1.04, 10.64, 32.73], [2.56, 9.05, 32.55], [2.68, 6.0, 43.57], [1.12, 7.52, 43.85], [1.12, 7.52, 41.64], [2.67, 6.01, 41.43], [2.67, 6.01, 39.26], [1.12, 7.52, 39.26], [1.09, 7.67, 37.16], [2.47, 5.99, 36.98], [2.53, 5.97, 34.72], [1.12, 7.63, 34.91], [1.02, 7.57, 32.74], [2.56, 6.1, 32.56], [2.68, 2.97, 43.57], [1.12, 4.49, 43.85], [1.12, 4.49, 41.64], [2.67, 2.97, 41.43], [2.67, 2.98, 39.26], [1.12, 4.49, 39.26], [0.92, 4.46, 37.16], [2.63, 3.08, 36.96], [2.64, 3.07, 34.67], [0.95, 4.47, 34.9], [1.04, 4.52, 32.73], [2.54, 3.04, 32.49], [2.68, 15.1, 43.57], [1.12, 1.46, 43.85], [1.12, 1.46, 41.64], [2.67, 15.1, 41.43], [2.67, 15.1, 39.26], [1.12, 1.46, 39.26], [1.01, 1.61, 37.15], [2.48, 0.02, 36.93], [2.54, 0.01, 34.62], [1.03, 1.56, 34.86], [0.98, 1.49, 32.7], [2.54, 15.16, 32.41], [2.68, 12.07, 43.57], [1.12, 13.58, 43.85], [1.12, 13.59, 41.64], [2.67, 12.07, 41.43], [2.67, 12.07, 39.26], [1.12, 13.59, 39.26], [1.06, 13.62, 37.15], [2.58, 12.08, 36.95], [2.63, 12.06, 34.66], [1.06, 13.6, 34.86], [0.99, 13.67, 32.69], [2.55, 12.11, 32.49]], "relaxed_positions_A": [[0.82, 1.71, 6.55], [0.82, 5.88, 6.55], [2.9, 1.84, 7.29], [2.9, 5.73, 7.29], [4.14, 15.16, 7.3], [0.07, 0.0, 7.57], [0.12, 3.8, 7.8], [3.76, 3.79, 7.96], [0.58, 0.0, 9.67], [3.13, 0.0, 9.71], [3.16, 3.79, 10.01], [1.02, 3.79, 10.18], [0.01, 1.86, 10.86], [0.01, 5.73, 10.86], [3.96, 2.07, 10.99], [3.96, 5.52, 10.99], [0.84, 1.7, 13.01], [0.84, 5.88, 13.01], [3.11, 1.91, 13.12], [3.11, 5.67, 13.12], [4.13, 0.0, 13.85], [0.04, 0.0, 14.04], [0.02, 3.79, 14.23], [3.71, 3.79, 14.3], [0.59, 0.0, 16.11], [3.13, 0.0, 16.18], [3.15, 3.79, 16.37], [1.02, 3.79, 16.55], [6.22, 1.88, 17.28], [6.22, 5.7, 17.28], [3.95, 2.09, 17.39], [3.95, 5.49, 17.39], [0.84, 1.7, 19.43], [0.84, 5.88, 19.43], [3.11, 1.91, 19.54], [3.11, 5.67, 19.54], [4.13, 0.0, 20.27], [0.04, 0.0, 20.45], [0.02, 3.79, 20.64], [3.71, 3.79, 20.71], [0.59, 0.0, 22.52], [3.13, 0.0, 22.59], [3.15, 3.79, 22.78], [1.02, 3.79, 22.97], [6.22, 1.88, 23.7], [6.22, 5.7, 23.7], [3.95, 2.09, 23.81], [3.95, 5.49, 23.81], [0.82, 1.75, 25.84], [0.82, 5.88, 25.86], [3.07, 1.93, 25.92], [3.11, 5.78, 25.98], [4.16, 15.16, 26.44], [0.04, 15.16, 26.78], [6.23, 3.84, 27.15], [3.68, 3.78, 27.05], [0.61, 15.16, 28.86], [3.07, 15.16, 28.66], [3.21, 3.64, 29.13], [1.11, 3.89, 29.51], [6.22, 2.01, 29.64], [0.14, 6.01, 30.38], [4.02, 1.86, 30.0], [4.18, 5.18, 30.13], [0.82, 9.29, 6.55], [0.82, 13.46, 6.55], [2.9, 9.42, 7.29], [2.9, 13.31, 7.29], [4.14, 7.58, 7.3], [0.07, 7.58, 7.57], [0.12, 11.38, 7.8], [3.76, 11.37, 7.96], [0.58, 7.58, 9.67], [3.13, 7.58, 9.71], [3.16, 11.37, 10.01], [1.02, 11.37, 10.18], [0.01, 9.44, 10.86], [0.01, 13.31, 10.86], [3.96, 9.65, 10.99], [3.96, 13.09, 10.99], [0.84, 9.28, 13.01], [0.84, 13.46, 13.01], [3.11, 9.49, 13.12], [3.11, 13.25, 13.12], [4.13, 7.58, 13.85], [0.04, 7.58, 14.04], [0.02, 11.37, 14.23], [3.71, 11.37, 14.3], [0.59, 7.58, 16.11], [3.13, 7.58, 16.18], [3.15, 11.37, 16.37], [1.02, 11.37, 16.55], [6.22, 9.46, 17.28], [6.22, 13.28, 17.28], [3.95, 9.67, 17.39], [3.95, 13.07, 17.39], [0.84, 9.28, 19.43], [0.84, 13.46, 19.43], [3.11, 9.49, 19.54], [3.11, 13.25, 19.54], [4.13, 7.58, 20.27], [0.04, 7.58, 20.45], [0.02, 11.37, 20.64], [3.71, 11.37, 20.71], [0.59, 7.58, 22.52], [3.13, 7.58, 22.59], [3.15, 11.37, 22.78], [1.02, 11.37, 22.97], [6.22, 9.46, 23.7], [6.22, 13.28, 23.7], [3.95, 9.67, 23.81], [3.95, 13.07, 23.81], [0.82, 9.28, 25.86], [0.83, 13.41, 25.85], [3.11, 9.38, 25.98], [3.08, 13.22, 25.92], [4.1, 7.58, 27.0], [0.01, 7.58, 26.91], [6.23, 11.32, 27.16], [3.68, 11.38, 27.06], [0.81, 7.58, 28.93], [3.28, 7.58, 29.67], [3.22, 11.52, 29.14], [1.11, 11.27, 29.53], [0.14, 9.14, 30.4], [6.22, 13.15, 29.62], [4.18, 9.99, 30.14], [4.03, 13.31, 29.99], [5.82, 9.09, 43.64], [4.26, 10.61, 43.93], [4.26, 10.61, 41.71], [5.81, 9.09, 41.51], [5.81, 9.09, 39.34], [4.26, 10.61, 39.34], [4.42, 10.62, 37.23], [5.85, 9.02, 36.99], [5.82, 9.02, 34.72], [4.38, 10.61, 34.98], [4.23, 10.56, 32.74], [5.86, 9.1, 32.35], [5.82, 6.06, 43.64], [4.26, 7.58, 43.93], [4.26, 7.58, 41.71], [5.81, 6.06, 41.51], [5.81, 6.06, 39.34], [4.26, 7.58, 39.34], [4.23, 7.54, 37.21], [5.85, 6.11, 36.98], [5.85, 6.11, 34.72], [4.17, 7.56, 34.92], [4.35, 7.58, 32.78], [5.85, 6.07, 32.33], [5.82, 3.03, 43.64], [4.26, 4.54, 43.93], [4.26, 4.55, 41.71], [5.81, 3.03, 41.51], [5.81, 3.03, 39.34], [4.26, 4.55, 39.34], [4.26, 4.6, 37.22], [5.67, 3.0, 36.99], [5.66, 3.01, 34.7], [4.26, 4.62, 34.96], [4.23, 4.59, 32.72], [5.79, 3.04, 32.48], [5.82, 15.15, 43.64], [4.26, 1.51, 43.93], [4.26, 1.51, 41.71], [5.81, 15.16, 41.51], [5.81, 15.16, 39.34], [4.26, 1.52, 39.34], [4.16, 1.41, 37.23], [5.81, 15.15, 36.98], [5.84, 15.12, 34.66], [4.23, 1.44, 34.93], [4.14, 1.57, 32.68], [5.71, 0.02, 32.37], [5.82, 12.12, 43.64], [4.26, 13.64, 43.93], [4.26, 13.64, 41.71], [5.81, 12.13, 41.51], [5.81, 12.13, 39.34], [4.26, 13.64, 39.34], [4.16, 13.75, 37.23], [5.79, 12.23, 37.01], [5.77, 12.21, 34.69], [4.2, 13.67, 34.91], [4.2, 13.62, 32.67], [5.78, 12.12, 32.48], [2.71, 9.09, 43.64], [1.15, 10.61, 43.93], [1.15, 10.61, 41.71], [2.7, 9.09, 41.51], [2.7, 9.09, 39.34], [1.14, 10.61, 39.34], [1.09, 10.65, 37.21], [2.75, 9.18, 37.07], [2.72, 9.23, 34.81], [1.05, 10.63, 34.93], [1.15, 10.66, 32.79], [2.68, 9.07, 32.64], [2.71, 6.06, 43.64], [1.15, 7.58, 43.93], [1.15, 7.58, 41.71], [2.7, 6.06, 41.51], [2.7, 6.06, 39.34], [1.14, 7.58, 39.34], [1.26, 7.6, 37.22], [2.66, 5.99, 37.05], [2.6, 5.98, 34.79], [1.22, 7.62, 34.95], [1.13, 7.57, 32.78], [2.71, 6.1, 32.63], [2.71, 3.03, 43.64], [1.15, 4.54, 43.93], [1.15, 4.55, 41.71], [2.7, 3.03, 41.51], [2.7, 3.03, 39.34], [1.14, 4.55, 39.34], [1.04, 4.46, 37.22], [2.7, 3.03, 37.04], [2.75, 3.05, 34.74], [1.06, 4.46, 34.93], [1.14, 4.54, 32.78], [2.62, 3.05, 32.52], [2.71, 15.15, 43.64], [1.15, 1.51, 43.93], [1.15, 1.51, 41.71], [2.7, 15.16, 41.51], [2.7, 15.16, 39.34], [1.14, 1.52, 39.34], [1.02, 1.59, 37.23], [2.56, 0.04, 36.96], [2.64, 0.03, 34.67], [1.1, 1.58, 34.88], [1.05, 1.46, 32.74], [2.63, 15.16, 32.43], [2.71, 12.12, 43.64], [1.15, 13.64, 43.93], [1.15, 13.64, 41.71], [2.7, 12.13, 41.51], [2.7, 12.13, 39.34], [1.14, 13.64, 39.34], [1.15, 13.62, 37.22], [2.74, 12.09, 37.05], [2.75, 12.02, 34.76], [1.2, 13.6, 34.91], [1.04, 13.71, 32.75], [2.65, 12.14, 32.57]], "largest_force_eV_per_A": 0.163}, "notes_on_the_results": {"warnings": ["Relaxation hadn't settled in the joined cell (0.16 eV/Å)."]}, "run_times": ["structure search with the learned potential PET-MAD and D3 (248 atoms): 567 s on 16 vCPUs (AMD EPYC).", "r²SCAN+rVV10 potentials and edges of a bulk crystal in our DFT code (16 atoms): 8 s on 16 vCPUs (AMD EPYC).", "HSE06 band edges of a bulk crystal in our DFT code (16 atoms): 22 s on 16 vCPUs (AMD EPYC).", "r²SCAN+rVV10 relaxation of a slab in our DFT code, 5 runs (120 to 248 atoms): 147 to 4,867 s each on 16 vCPUs (AMD EPYC, Intel Xeon).", "r²SCAN+rVV10 single point of a slab in our DFT code (248 atoms): 420 s on 60 vCPUs (Intel Xeon).", "r²SCAN+rVV10 single point of a slab in our DFT code, 2 runs (120 to 128 atoms): 113 to 143 s each on 16 vCPUs (AMD EPYC, Intel Xeon)."]}